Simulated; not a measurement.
{"formula": "In2GeF6", "space_group": "P-3m1", "property": "elastic stiffness", "method": {"name": "r²SCAN, from the stresses under small strains with the atoms relaxed, at 0 K", "program": "dft", "known_error": "In our tests of r²SCAN on semiconductors and insulators without moments, the bulk modulus was typically 6% from the measured one (167 crystals), and the shear modulus 4%, mostly too high (57)."}, "notes": ["The remaining notes are on the crystal's structure and ground state.", "The gap of a halide in r²SCAN is typically 25 to 35% too narrow, by our tests."], "caution": "Some of these results are doubtful; see the notes after them.", "structure": {"cell": {"a": 5.814, "c": 4.88}, "sites": [["In", "2d", "1/3", "2/3", 0.3021], ["Ge", "1a", 0, 0, 0], ["F", "6i", 0.1482, 0.8518, 0.7907]], "relaxed_in": "r²SCAN", "starting_structure": "a guess, made by putting other elements into another crystal's structure, and relaxing or resizing it with learned potentials"}, "values": {"bulk_modulus_GPa": null, "shear_modulus_GPa": null, "young_modulus_GPa": null, "poisson_ratio": null, "elastically_stable": null, "elastic_constants_GPa": null, "density_g_per_cm3": 4.84}, "ground_state": {"method": "r²SCAN", "program": "dft", "energy_above_hull_meV_per_atom": 163, "magnetic_order": "none"}, "notes_on_the_results": {"notes": ["A strain of about 1% moves atoms by up to 0.57 Å, and that cell ends about 2 meV per atom below the relaxed crystal. So the crystal is unstable, or only a small barrier keeps it from a lower structure, and there are no reliable elastic constants. Atoms of the site F move furthest, one of them roughly along [1−11], under the strain ε₁ = +0.3%, ε₂ = +0.8%, ε₆ = +0.9% (x along a and y in the plane of a and b).", "A linear fit to the stresses all the same gives, in GPa, C₁₁ = 23.0, C₁₂ = 70.4, C₁₃ = 3.9, C₃₃ = 29.7, C₄₄ = 6.6, C₁₄ = −6.4 (atoms relaxed under strains of about 1%, x along a and y in the plane of a and b). By those the crystal would be mechanically unstable, but such a fit can't show that it is. These numbers may be far off, and don't count as results.", "That fit includes the lower structure's stress, so its numbers aren't this crystal's."]}, "run_times": {"this_property": ["r²SCAN relaxation in a fixed cell for the elastic constants, 4 runs (9 atoms, 150 k-points): from 10 s (4 steps) to 26 s (11 steps) on 16 vCPUs (Intel Xeon), summing to 65 s."]}}